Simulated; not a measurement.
{"series": "On HfF₄(100) with one added HfF₄ unit, one Hf atom takes one PMe₃ after another", "what_changes": "their number", "about": "These values are gathered from the members' own records, and the series may have further members that aren't given here. A pair of members is compared in the methods that have both. The methods disagree on it if two put it in opposite orders, each by more than any stated margin, and it's otherwise too close to tell if one is within that margin. Signs are counted likewise. A percentage is null where the mean size is within the margin. Agreement between methods doesn't show that they're right.", "quantities": [{"quantity": "the energy to take up the last ligand, in eV", "methods_and_checks": ["A model of a step in thermal atomic layer etching. Materials and reagents are varied systematically, so this pair needn't be a known or workable etch. Each value is the energy of its equation's right side less the left, so a large positive one is a very unfavourable step. What isn't in square brackets is a gas. Each gas is the one written molecule, though some would condense or form dimers, as those of Al and Ga do strongly. Plane-wave PAW DFT, with no zero-point terms. Learned potentials proposed the structures, r²SCAN+rVV10 converged them, and any other method is a single point on those. RPBE has no dispersion term, so can put a state that dispersion binds, as it does a large adsorbed molecule, far too high. This sort of step hasn't been checked against measurements on surfaces. With two or more ligands on the atom, one search alone can miss a far lower form. "], "members": [{"member": "1", "note": "[surface] + PMe₃ → [Hf with 1 PMe₃]. It starts from a rebuilt surface, 0.09 eV below the prepared one in r²SCAN+rVV10, in which the Hf atom has 6 F as neighbours. HSE06-D3(BJ), rev-vdW-DF2 and above all RPBE put the prepared surface below the rebuilt one, which shifts their values wherever only one side is rebuilt. PMe₃ is trimethylphosphine.", "r²SCAN+rVV10": -1.49, "HSE06-D3(BJ)": -1.68, "rev-vdW-DF2": -1.5, "ωB97M-V": -1.38}, {"member": "2", "note": "[Hf with 1 PMe₃] + PMe₃ → [Hf with 2 PMe₃]. It starts from a rebuilt surface, 0.09 eV below the prepared one in r²SCAN+rVV10, in which the Hf atom has 6 F as neighbours. HSE06-D3(BJ), rev-vdW-DF2 and above all RPBE put the prepared surface below the rebuilt one, which shifts their values wherever only one side is rebuilt. With 2 PMe₃, 1 of the surface's own F has gone to a new site, and that state's energy includes this, on which the methods can differ much. PMe₃ is trimethylphosphine. By a learned potential, the surface with 2 PMe₃ on its Hf atom is metastable by about 0.8 eV.", "r²SCAN+rVV10": -1.21, "HSE06-D3(BJ)": -1.28, "rev-vdW-DF2": -1.12, "RPBE": -0.43, "ωB97M-V": -1.18}]}, {"quantity": "the energy for the atom to leave with its ligands, in eV", "methods_and_checks": ["A model of a step in thermal atomic layer etching. Materials and reagents are varied systematically, so this pair needn't be a known or workable etch. Each value is the energy of its equation's right side less the left, so a large positive one is a very unfavourable step. What isn't in square brackets is a gas. Each gas is the one written molecule, though some would condense or form dimers, as those of Al and Ga do strongly. Plane-wave PAW DFT, with no zero-point terms. Learned potentials proposed the structures, r²SCAN+rVV10 converged them, and any other method is a single point on those. RPBE has no dispersion term, so can put a state that dispersion binds, as it does a large adsorbed molecule, far too high. This sort of step hasn't been checked against measurements on surfaces. With two or more ligands on the atom, one search alone can miss a far lower form. "], "members": [{"member": "1", "note": "[Hf with 1 PMe₃] → [vacancy] + HfF₄(PMe₃). It starts from a rebuilt surface, 0.09 eV below the prepared one in r²SCAN+rVV10, in which the Hf atom has 6 F as neighbours. HSE06-D3(BJ), rev-vdW-DF2 and above all RPBE put the prepared surface below the rebuilt one, which shifts their values wherever only one side is rebuilt.", "r²SCAN+rVV10": 2.71, "HSE06-D3(BJ)": 2.32, "rev-vdW-DF2": 1.91, "RPBE": -0.02, "ωB97M-V": 2.72}, {"member": "2", "note": "[Hf with 2 PMe₃] → [vacancy] + HfF₄(PMe₃)₂. It starts from a rebuilt surface, 0.09 eV below the prepared one in r²SCAN+rVV10, in which the Hf atom has 6 F as neighbours. HSE06-D3(BJ), rev-vdW-DF2 and above all RPBE put the prepared surface below the rebuilt one, which shifts their values wherever only one side is rebuilt. With 2 PMe₃, 1 of the surface's own F has gone to a new site, and that state's energy includes this, on which the methods can differ much. By a learned potential, the surface with 2 PMe₃ on its Hf atom is metastable by about 0.8 eV.", "r²SCAN+rVV10": 3.13, "HSE06-D3(BJ)": 2.84, "rev-vdW-DF2": 2.38, "RPBE": 0.22, "ωB97M-V": 3.14}], "agreement": {"margin": 0.03, "all methods but RPBE": {"on_each_member's_sign": {"agree": 2, "disagree": 0}, "on_each_pair's_order": {"agree": 1, "disagree": 0}}, "all methods": {"on_each_member's_sign": {"agree": 1, "disagree": 0, "too_close_to_tell": 1}, "on_each_pair's_order": {"agree": 1, "disagree": 0}}, "HSE06-D3(BJ) against r²SCAN+rVV10": {"on_each_member's_sign": {"agree": 2, "disagree": 0}, "on_each_pair's_order": {"agree": 1, "disagree": 0}, "mean_difference": -0.34, "mean_absolute_difference_as_percent_of_the_mean_size": 11.6, "mean_absolute_difference_in_changes_between_members_as_percent_of_their_mean_size": 23.8}, "rev-vdW-DF2 against r²SCAN+rVV10": {"on_each_member's_sign": {"agree": 2, "disagree": 0}, "on_each_pair's_order": {"agree": 1, "disagree": 0}, "mean_difference": -0.775, "mean_absolute_difference_as_percent_of_the_mean_size": 26.5, "mean_absolute_difference_in_changes_between_members_as_percent_of_their_mean_size": 11.9}, "ωB97M-V against r²SCAN+rVV10": {"on_each_member's_sign": {"agree": 2, "disagree": 0}, "on_each_pair's_order": {"agree": 1, "disagree": 0}, "mean_difference": 0.01, "mean_absolute_difference_as_percent_of_the_mean_size": 0.3, "mean_absolute_difference_in_changes_between_members_as_percent_of_their_mean_size": 0.0}, "RPBE against r²SCAN+rVV10": {"on_each_member's_sign": {"agree": 1, "disagree": 0, "too_close_to_tell": 1}, "on_each_pair's_order": {"agree": 1, "disagree": 0}, "mean_difference": -2.82, "mean_absolute_difference_as_percent_of_the_mean_size": 96.6, "mean_absolute_difference_in_changes_between_members_as_percent_of_their_mean_size": 42.9}}}, {"quantity": "the energy of the whole removal from this site, in eV", "methods_and_checks": ["A model of a step in thermal atomic layer etching. Materials and reagents are varied systematically, so this pair needn't be a known or workable etch. Each value is the energy of its equation's right side less the left, so a large positive one is a very unfavourable step. What isn't in square brackets is a gas. Each gas is the one written molecule, though some would condense or form dimers, as those of Al and Ga do strongly. Plane-wave PAW DFT, with no zero-point terms. Learned potentials proposed the structures, r²SCAN+rVV10 converged them, and any other method is a single point on those. RPBE has no dispersion term, so can put a state that dispersion binds, as it does a large adsorbed molecule, far too high. This sort of step hasn't been checked against measurements on surfaces. With two or more ligands on the atom, one search alone can miss a far lower form. "], "members": [{"member": "1", "note": "[surface] + PMe₃ → [vacancy] + HfF₄(PMe₃). It starts from a rebuilt surface, 0.09 eV below the prepared one in r²SCAN+rVV10, in which the Hf atom has 6 F as neighbours. HSE06-D3(BJ), rev-vdW-DF2 and above all RPBE put the prepared surface below the rebuilt one, which shifts their values wherever only one side is rebuilt.", "r²SCAN+rVV10": 1.22}, {"member": "2", "note": "[surface] + 2 PMe₃ → [vacancy] + HfF₄(PMe₃)₂. It starts from a rebuilt surface, 0.09 eV below the prepared one in r²SCAN+rVV10, in which the Hf atom has 6 F as neighbours. HSE06-D3(BJ), rev-vdW-DF2 and above all RPBE put the prepared surface below the rebuilt one, which shifts their values wherever only one side is rebuilt.", "r²SCAN+rVV10": 0.43, "ωB97M-V": 0.58}]}, {"quantity": "the energy of the whole removal from the bulk crystal, in eV", "methods_and_checks": ["A model of a step in thermal atomic layer etching. Materials and reagents are varied systematically, so this pair needn't be a known or workable etch. Each value is the energy of its equation's right side less the left, so a large positive one is a very unfavourable step. What isn't in square brackets is a gas. Each gas is the one written molecule, though some would condense or form dimers, as those of Al and Ga do strongly. Plane-wave PAW DFT, with no zero-point terms. Learned potentials proposed the structures, r²SCAN+rVV10 converged them, and any other method is a single point on those. RPBE has no dispersion term, so can put a state that dispersion binds, as it does a large adsorbed molecule, far too high. This sort of step hasn't been checked against measurements on surfaces. With two or more ligands on the atom, one search alone can miss a far lower form. "], "members": [{"member": "1", "note": "[Hf's share of the crystal] + PMe₃ → HfF₄(PMe₃).", "r²SCAN+rVV10": 1.73, "HSE06-D3(BJ)": 1.41, "rev-vdW-DF2": 1.13, "RPBE": -0.09, "ωB97M-V": 1.84}, {"member": "2", "note": "[Hf's share of the crystal] + 2 PMe₃ → HfF₄(PMe₃)₂.", "r²SCAN+rVV10": 0.95, "HSE06-D3(BJ)": 0.65, "rev-vdW-DF2": 0.47, "RPBE": -0.27, "ωB97M-V": 1.08}], "agreement": {"margin": 0.03, "all methods but RPBE": {"on_each_member's_sign": {"agree": 2, "disagree": 0}, "on_each_pair's_order": {"agree": 1, "disagree": 0}}, "all methods": {"on_each_member's_sign": {"agree": 0, "disagree": 2}, "on_each_pair's_order": {"agree": 1, "disagree": 0}}, "HSE06-D3(BJ) against r²SCAN+rVV10": {"on_each_member's_sign": {"agree": 2, "disagree": 0}, "on_each_pair's_order": {"agree": 1, "disagree": 0}, "mean_difference": -0.31, "mean_absolute_difference_as_percent_of_the_mean_size": 23.1, "mean_absolute_difference_in_changes_between_members_as_percent_of_their_mean_size": 2.6}, "rev-vdW-DF2 against r²SCAN+rVV10": {"on_each_member's_sign": {"agree": 2, "disagree": 0}, "on_each_pair's_order": {"agree": 1, "disagree": 0}, "mean_difference": -0.54, "mean_absolute_difference_as_percent_of_the_mean_size": 40.3, "mean_absolute_difference_in_changes_between_members_as_percent_of_their_mean_size": 15.4}, "ωB97M-V against r²SCAN+rVV10": {"on_each_member's_sign": {"agree": 2, "disagree": 0}, "on_each_pair's_order": {"agree": 1, "disagree": 0}, "mean_difference": 0.12, "mean_absolute_difference_as_percent_of_the_mean_size": 9.0, "mean_absolute_difference_in_changes_between_members_as_percent_of_their_mean_size": 2.6}, "RPBE against r²SCAN+rVV10": {"on_each_member's_sign": {"agree": 0, "disagree": 2}, "on_each_pair's_order": {"agree": 1, "disagree": 0}, "mean_difference": -1.52, "mean_absolute_difference_as_percent_of_the_mean_size": 113.4, "mean_absolute_difference_in_changes_between_members_as_percent_of_their_mean_size": 76.9}}}]}